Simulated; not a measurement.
{"formula": "Y3MgPd8", "space_group": "R3m", "property": "Bader charges", "method": {"name": "r²SCAN, with Bader's analysis of the density", "program": "our DFT code", "known_error": "In our tests on over 100 crystals, our DFT code's and VASP's mean charges of an element differed by 0.01 e in the median, and by about 0.3 e at most, in perchlorates, where our DFT code's match a calculation with all the electrons."}, "notes": ["Sites are numbered by element in the order of the structure's list, and are given only where an element's atoms differ by 0.05 e or more.", "A Bader charge is not an oxidation state: in a salt it's usually smaller, and in an alloy it also counts how the atoms share the space.", "Our own script averages the atoms' charges, and gives any maximum of the density on a bond between two like atoms of a non-metal or metalloid to those atoms.", "Electrons between the atoms, as in an electride, count as an atom's unless the density has a maximum there."], "structure": {"cell": {"a": 5.367, "c": 26.353}, "sites": [["Y", "3a", 0, 0, 0], ["Y", "3a", 0, 0, 0.1285], ["Y", "3a", 0, 0, 0.5137], ["Mg", "3a", 0, 0, 0.6361], ["Pd", "3a", 0, 0, 0.318], ["Pd", "3a", 0, 0, 0.8181], ["Pd", "9b", 0.1667, 0.8333, 0.4016], ["Pd", "9b", 0.1677, 0.8323, 0.9015]], "relaxed_in": "r²SCAN", "starting_structure": "a guess, made by putting other elements into a known structure and scaling its cell"}, "values": {"mean_charges_e": {"Y": 1.7, "Mg": 1.47, "Pd": -0.82}, "charges_of_unlike_sites_e": {"Pd1": -0.87, "Pd2": -0.78, "Pd3": -0.8, "Pd4": -0.83}, "mean_basin_volumes_Å3": {"Y": 15.6, "Mg": 7.5, "Pd": 20.6}}, "ground_state": {"method": "r²SCAN", "program": "our DFT code", "energy_above_hull_meV_per_atom": 112, "magnetic_order": "none"}, "run_times": {"this_property": ["Our DFT code, r²SCAN single point with Bader charges (12 atoms, 500 k-points): 90 s on 4 vCPUs (Intel Xeon)."]}}